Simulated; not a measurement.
{"formula": "SrIn2As2O7", "space_group": "R32", "property": "lattice thermal conductivity", "of": {"temperature_K": 300}, "method": {"name": "harmonic phonons by finite displacements in r²SCAN", "program": "Our DFT code for the forces and phonopy 4.13 for the interpolation, with our own scripts for the force constants and sums", "known_error": "In our tests of r²SCAN, 11 of 136 crystals with a measured structure had an imaginary mode, and in 7 crystals whose lowest mode was at 20i to 73i cm⁻¹, VASP's lay within 9 cm⁻¹ of it."}, "notes": ["Wavevectors q are in the reciprocal axes of the conventional cell.", "The remaining notes are on the crystal's structure and ground state.", "The gap in r²SCAN is typically 20 to 30% too narrow, by our tests."], "caution": "Some of these results are doubtful; see the notes after them.", "structure": {"cell": {"a": 5.479, "c": 26.031}, "sites": [["Sr", "3a", 0, 0, 0], ["In", "6c", 0, 0, 0.4248], ["As", "6c", 0, 0, 0.2395], ["O", "3b", 0, 0, 0.5], ["O", "18f", 0.0412, 0.3936, 0.94]], "relaxed_in": "r²SCAN", "starting_structure": "a guess, made by putting other elements into a known structure and scaling its cell"}, "values": {"conductivity_W_per_m_K": null}, "ground_state": {"method": "r²SCAN", "program": "our DFT code", "energy_above_hull_meV_per_atom": 146, "magnetic_order": "none"}, "notes_on_the_results": {"notes": ["No conductivity was calculated, since the Boltzmann equation needs every phonon to be real.", "There are imaginary modes at 4 of the 4 wavevectors that were calculated. The lowest calculated mode is 62i cm⁻¹ at q = (0, 0, 3/2). It has 96% of its kinetic energy on O, and moves the atoms mostly perpendicular to c. O moves furthest. So the crystal would distort at 0 K, unless zero-point motion prevents it. Heat can make such a structure stable, which harmonic phonons can't show."]}, "run_times": {"this_property": ["Our DFT code, r²SCAN single point (12 atoms, 128 k-points): 17 s on 4 vCPUs (AMD EPYC).", "Our DFT code, r²SCAN single point, 58 runs: from 7 s (12 atoms, 128 k-points) to 31 s (24 atoms, 64 k-points) on 16 vCPUs (AMD EPYC), summing to 17 min.", "Our DFT code, r²SCAN DFPT permittivity and Born charges with their ground state (12 atoms, 49 k-points, further k-points of its own for the field's response): 15 s on 16 vCPUs (AMD EPYC).", "phonopy, phonon spectrum and thermal properties from given force constants (12 atoms): 4 s on 4 vCPUs (AMD EPYC).", "phonopy, phonon density of states from given force constants (12 atoms): 3 s on 4 vCPUs (AMD EPYC).", "Together these used 4.5 vCPU-hours."]}}